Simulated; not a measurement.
{"property": "nucleation of a metal on a surface: a small cluster, flat against heaped", "metal": "Mo", "atoms": 6, "substrate": "Al(111)", "series": ["Mo clusters on Al(111), by the number of atoms", "Clusters of 6 atoms on Al(111), by the metal", "Clusters of 6 Mo atoms, by the substrate"], "slab": "The slab was cut from the bulk crystal, and its lowest 32 atoms are held. Its cell has 64 atoms.", "method": "Plane-wave PAW DFT, with a dipole correction, a 3×3 k-mesh and 0.15 eV of Gaussian smearing, from which the energies are extrapolated to none. r²SCAN+rVV10 (cutoff 450 eV) chose the structures. RPBE (420 eV) and PBEsol (420 eV) relaxed those again wherever they give a value, with no wider search. Each of these has its own lattice constant. In the DFT code each final energy had a search for lower electronic states with collinear spins, which doesn't try every magnetic order. There is no spin–orbit, zero-point or thermal term, and no vibrations were calculated. The free atom is in each method's lowest state, which needn't be the real atom's.", "search": "The learned potentials PET-MAD-S v1.6.0 and PET-OMat-S v1.0.0 (with D3) relaxed 280 random, grown and altered starts, and any that split or came within 4.3 Å of its periodic image was dropped. r²SCAN+rVV10 at 450 eV on a 2×2 k-mesh shifted off Γ began to relax 21 of their low structures, and went on with 7, of which 4 had the full settings. A potential also chose some of the relaxations' steps, but every structure here ends on DFT's own forces (at most 0.06 eV/Å, or 0.08 in the other relaxed methods).", "definitions": "A cluster is heaped if an atom sits on top of others, or stands over 1.2 Å above one and clearly further from the slab, so an upright one counts. Any other is called flat, and can be tilted, puckered or even three-dimensional. Either may be a saddle. One under which a bond of the slab has parted counts apart, as reacted. Reactions, alloying and defects weren't searched for. But for their difference, the energies are of the lower of flat and heaped, and a positive binding is a gain.", "known_errors": "This method missed our own marks against measurements. In r²SCAN+rVV10, dimers' binding on metals had a median error of 47% (0.09 eV; always guessing the measured median gives 34%), too strong in 6 of 14, with the right sign in 10 of 11 changes over 0.1 eV. Lone atoms' binding, nearly all on metals, had a median error of 26% (0.53 eV; always guessing the measured median gives 15%), too strong in 21 of 26, with the right sign in 48 of 62 changes over 0.1 eV. Whether the flat cluster of six is the lower gave the observed wetting in 50 of 59 pairs, and wrongly said 'wets' in 9 and 'does not wet' in 0, while guessing that metals alone are wetted gets 50. No nitride, silica or passivated face was among these. A search of twice the effort from another seed, on 25 random pairs of this sort, ended over 0.1 eV lower for 8 of 129 structures and as much higher for 1 (by at most 1.2 eV, or 11% of that one's binding against free atoms). It found 6 forms that the first hadn't, and missed 3. With a denser mesh (and a metal one layer thicker) or a wider sheet, the binding per atom of 12 clusters of four against free atoms moved by at most 0.09 eV (2%). Heaped less flat moved by at most 0.11 eV (10% of its mean size), but for one case whose new search missed the lowest heap, by 2.0 eV.", "doubts": ["Some of these results are doubtful; see the notes after them."], "energies_eV": {"heaped less flat, for the whole cluster (positive if flat is lower)": {"r²SCAN+rVV10": -0.39, "RPBE": -0.56, "PBEsol": -0.51}, "binding per atom, against lone adatoms": {"r²SCAN+rVV10": 1.57, "RPBE": 1.53, "PBEsol": 1.75}, "binding of the last atom, against a lone adatom": {"r²SCAN+rVV10": 2.26, "RPBE": 2.24, "PBEsol": 2.49}, "energy per atom over the bulk metal": {"r²SCAN+rVV10": 1.82, "RPBE": 1.47, "PBEsol": 1.72}, "binding per atom, against free atoms": {"r²SCAN+rVV10": 4.16, "RPBE": 4.18, "PBEsol": 5.4}, "binding against two clusters, of 4 and 2 atoms": {"r²SCAN+rVV10": 2.3, "RPBE": 2.12, "PBEsol": 2.39}, "binding against two clusters, of 3 and 3 atoms": {"r²SCAN+rVV10": 2.05, "RPBE": 1.84, "PBEsol": 2.09}}, "agreement_on_the_sign": {"heaped less flat, for the whole cluster (positive if flat is lower)": "all 3 methods agree", "binding per atom, against lone adatoms": "all 3 methods agree"}, "reacted_over_the_lowest_intact_in_r²SCAN+rVV10_eV": -6.08, "structures_in_r²SCAN+rVV10": {"surface_cell_ang": [[11.28, 0.0], [5.64, 9.77]], "flat": {"shape": "planar", "raised_atoms": 0, "distances_between_neighbours_ang": [2.28, 2.32, 2.5, 2.52, 2.52, 2.54, 2.55, 2.9, 3.0], "each_atom's_nearest_in_the_slab_ang": ["Al 2.68, Al 2.72, Al 2.73", "Al 2.57, Al 2.69, Al 2.76", "Al 2.59, Al 2.68, Al 2.77", "Al 2.59, Al 2.62, Al 2.85", "Al 2.57, Al 2.64", "Al 2.55, Al 2.64, Al 2.83, Al 2.84"], "heights_over_the_clean_slab's_highest_atom_but_H_ang": [2.11, 1.98, 1.9, 2.03, 1.99, 1.93], "largest_move_of_a_slab_atom_but_H_ang": 0.69, "atoms'_Hirshfeld_moments_muB": [0.8, 0.6, 0.1, -0.1, 0.2, 0.3], "moment_of_the_cell_muB": 2.0, "work_function_eV": 4.06, "binding_within_the_cluster_lifted_off_and_frozen_eV": 12.45, "binding_of_that_frozen_cluster_to_the_slab_eV": 12.13, "distance_to_its_periodic_image_ang": 5.9, "atoms_from_its_middle_ang": ["Mo -1.85 1.74 0.12", "Mo 0.68 1.57 -0.01", "Mo -0.33 -0.73 -0.09", "Mo -2.82 -0.32 0.04", "Mo 2.58 -0.05 0.00", "Mo 1.74 -2.21 -0.06"], "nearest_slab_atoms_ang": ["Al 0.97 -1.23 -2.28", "Al 2.24 1.27 -2.18", "Al -0.62 1.08 -2.17", "Al -1.92 -1.39 -2.15", "Al -3.48 1.19 -1.99", "Al 3.75 -1.44 -1.90", "Al 2.33 -3.83 -2.06", "Al -1.95 3.56 -1.91", "Al 0.88 3.62 -1.85", "Al -0.40 -3.56 -1.34", "Al -4.71 -1.31 -1.85", "Al 4.97 1.07 -1.73"]}, "heaped": {"shape": "three-dimensional", "raised_atoms": 1, "distances_between_neighbours_ang": [2.36, 2.38, 2.41, 2.43, 2.46, 2.48, 2.54, 2.89, 2.92, 2.92, 3.2, 3.28], "each_atom's_nearest_in_the_slab_ang": ["Al 2.55, Al 2.63, Al 2.69, Al 2.82", "Al 2.53, Al 2.62, Al 2.84, Al 2.85", "Al 2.54, Al 2.66, Al 2.86", "Al 2.58, Al 2.61, Al 2.70, Al 2.88", "Al 4.11", "Al 2.57, Al 2.72, Al 2.76, Al 2.92"], "heights_over_the_clean_slab's_highest_atom_but_H_ang": [1.92, 1.8, 1.93, 1.9, 3.57, 1.91], "largest_move_of_a_slab_atom_but_H_ang": 0.72, "atoms'_Hirshfeld_moments_muB": [0.0, 0.0, 0.0, 0.0, 0.0, 0.0], "moment_of_the_cell_muB": 0.0, "work_function_eV": 3.87, "binding_within_the_cluster_lifted_off_and_frozen_eV": 12.36, "binding_of_that_frozen_cluster_to_the_slab_eV": 12.62, "distance_to_its_periodic_image_ang": 6.7, "atoms_from_its_middle_ang": ["Mo 2.09 1.63 -0.25", "Mo -0.40 1.15 -0.37", "Mo -0.93 -1.72 -0.24", "Mo -2.63 0.06 -0.27", "Mo 0.07 -0.36 1.40", "Mo 1.80 -0.76 -0.27"], "nearest_slab_atoms_ang": ["Al -1.28 0.05 -2.47", "Al 0.49 -2.09 -2.31", "Al 1.43 0.54 -2.45", "Al -4.40 0.45 -2.14", "Al 0.39 3.05 -2.00", "Al 3.18 3.04 -2.18", "Al -2.92 -1.99 -2.00", "Al 4.15 0.43 -1.51", "Al 3.12 -2.15 -2.20", "Al -2.50 2.57 -1.68", "Al -1.15 -4.27 -1.95"]}, "reacted": {"shape": "three-dimensional", "distances_between_neighbours_ang": [2.44, 2.45, 2.47, 2.58, 2.59, 2.77, 3.07, 3.13, 3.18], "each_atom's_nearest_in_the_slab_ang": ["Al 2.70, Al 2.71, Al 2.72, Al 2.75, Al 2.75, Al 2.77", "Al 2.68, Al 2.68, Al 2.71, Al 2.73, Al 2.74, Al 2.74", "Al 2.66, Al 2.68, Al 2.70, Al 2.71, Al 2.72, Al 2.73", "Al 2.51, Al 2.60, Al 2.67, Al 2.71", "Al 2.61, Al 2.77", "Al 2.69, Al 2.72, Al 2.90, Al 2.99"], "heights_over_the_clean_slab's_highest_atom_but_H_ang": [-0.07, -0.17, -0.15, 1.76, 1.93, 1.84], "slab_bonds_parted": {"Al–Al": 43}, "largest_move_of_a_slab_atom_but_H_ang": 4.03, "atoms'_Hirshfeld_moments_muB": [0.0, 0.0, 0.0, 0.0, 0.0, 0.0], "moment_of_the_cell_muB": 0.0, "work_function_eV": 4.18, "distance_to_its_periodic_image_ang": 7.3, "atoms_from_its_middle_ang": ["Mo 0.70 1.61 -0.92", "Mo -2.07 1.47 -1.03", "Mo 2.23 -1.17 -1.00", "Mo -0.80 -2.22 0.91", "Mo -1.24 0.19 1.07", "Mo 1.19 0.12 0.98"], "nearest_slab_atoms_ang": ["Al -0.46 -0.87 -1.18", "Al -2.07 -3.43 -1.01", "Al 3.61 -1.86 -3.17", "Al 1.82 -2.51 1.29", "Al -3.44 0.56 -3.14", "Al -2.09 3.08 -3.18", "Al 2.00 2.65 1.38", "Al -0.77 3.88 -0.81", "Al 3.55 -3.51 -0.71", "Al 0.78 3.10 -3.19", "Al 0.70 -3.58 -0.89", "Al -0.67 0.73 -3.23", "Al 2.13 0.59 -3.07", "Al 2.08 3.95 -0.91", "Al -3.52 3.77 -0.83", "Al 3.41 1.26 -0.67", "Al 0.82 -1.88 -3.24", "Al 4.96 -1.04 -0.86", "Al -4.80 1.32 -0.84", "Al -3.18 -1.00 -0.52", "Al -2.16 -4.75 1.28"]}}, "lone_adatom": {"binding_against_the_free_atom_eV": {"r²SCAN+rVV10": 2.59, "RPBE": 2.66, "PBEsol": 3.65}, "in_r²SCAN+rVV10": {"each_atom's_nearest_in_the_slab_ang": ["Al 2.50, Al 2.50, Al 2.71, Al 2.81"], "heights_over_the_clean_slab's_highest_atom_but_H_ang": [1.76], "largest_move_of_a_slab_atom_but_H_ang": 0.34, "atoms'_Hirshfeld_moments_muB": [2.8], "moment_of_the_cell_muB": 2.9, "work_function_eV": 3.83}}, "free_atom's_unpaired_electrons": {"r²SCAN+rVV10": 6.0, "RPBE": 6.0, "PBEsol": 6.0}, "bulk_metal_cohesive_energy_eV": {"r²SCAN+rVV10": 5.99, "RPBE": 5.65, "PBEsol": 7.12}, "clean_slab_in_r²SCAN+rVV10": {"work_function_eV": 4.14}, "other_runs": "Those of the lone adatom, the clean slab and the other references are in this pair's record of two atoms, and each smaller cluster's in its own.", "notes_on_the_results": {"doubts": ["With 2, 3, 4, 5 and 6 Mo a reacted structure lies lower in r²SCAN+rVV10, so the intact ones that the energies use are only metastable."]}, "run_times": ["search for a cluster's structures on the learned potential PET-MAD-S v1.6.0 (70 atoms): 1,075 s on 8 vCPUs (AMD EPYC).", "search for a cluster's structures on the learned potential PET-OMat-S v1.0.0 (70 atoms): 1,080 s on 8 vCPUs (AMD EPYC).", "r²SCAN+rVV10 points of a first look at a cluster (first steps chosen on PET-MAD-S v1.6.0, corrected to them), in the DFT code, 12 runs (70 atoms): 161 to 619 s each on 8 vCPUs (AMD EPYC, Intel Xeon).", "r²SCAN+rVV10 points of a first look at a cluster (first steps chosen on PET-OMat-S v1.0.0, corrected to them), in the DFT code, 9 runs (70 atoms): 99 to 485 s each on 8 vCPUs (AMD EPYC, Intel Xeon).", "r²SCAN+rVV10 points that relax a cluster (first steps chosen on PET-MAD-S v1.6.0, corrected to them), in the DFT code, 2 runs (70 atoms): 140 to 1,096 s each on 8 vCPUs (AMD EPYC, Intel Xeon).", "r²SCAN+rVV10 points that relax a cluster, with the search for lower states (first steps chosen on PET-MAD-S v1.6.0, corrected to them), in the DFT code, 3 runs (70 atoms): 421 to 561 s each on 16 vCPUs (AMD EPYC, Intel Xeon).", "r²SCAN+rVV10 points that relax a cluster, with the search for lower states (first steps chosen on PET-OMat-S v1.0.0, corrected to them), in the DFT code (70 atoms): 349 s on 16 vCPUs (AMD EPYC).", "RPBE points that relax a cluster, with the search for lower states (first steps chosen on PET-MAD-S v1.6.0, corrected to them), in the DFT code, 2 runs (70 atoms): 187 to 214 s each on 16 vCPUs (AMD EPYC).", "PBEsol points that relax a cluster, with the search for lower states (first steps chosen on PET-MAD-S v1.6.0, corrected to them), in the DFT code, 2 runs (70 atoms): 175 to 398 s each on 16 vCPUs (AMD EPYC, Intel Xeon).", "r²SCAN+rVV10 single points of a cluster lifted off its slab, with the search for lower states, in the DFT code, 2 runs (6 atoms): 406 to 570 s each on 8 vCPUs (AMD EPYC, Intel Xeon)."]}